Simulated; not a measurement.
{"material": "P4₂/mnm GeO₂(110) on Pa-3 RuSe₂(100)", "family": "junctions of semiconductors and insulators", "design": {"substrate": "RuSe2", "film": "GeO2", "fit": 1}, "method": "One abrupt interface between two stoichiometric slabs in vacuum, at 0 K, with the film strained to the substrate. Indices are on the axes of each space group's standard setting. Each crystal was relaxed beforehand in r²SCAN+rVV10 in VASP. The learned potential PET-MAD ranked its faces and endings, and with D3 chose the arrangement, and but for magnetic metals and some other magnets set the film's thinning and inner displacements and each slab's far face, which DFT holds as they are. r²SCAN+rVV10 in our DFT code (PAW, 480 eV, dipole correction) relaxed up to 6 Å on each side of the interface, and the same atoms of each slab alone, for up to three pairs of endings. The values are those of the pair with the highest work of separation less the cost of its two cuts, which is the potential's less what the bare slabs gain in DFT. Band edges are those of the unstrained bulk crystals in HSE06, plus any spin–orbit shift from r²SCAN in VASP, lined up by the atoms' potentials in each slab's middle, and followed to the interface along any field there.", "check_against_measurements": {"summary": "The valence offsets were compared with published measurements on 103 pairs, whatever face was measured, and the conduction offsets on 40, many of them derived from measured gaps. They were 0.91 and 0.93 eV off (root mean square). Half of the valence offsets were within 0.38 eV, but 19 missed by over 1 eV, and the worst by 3.9 eV. Sorted afterwards, those with a face that is said to be made neutral by a partly filled plane, or with a warning of a field, did no better than predicting no change, and those with a gap of over 6 eV were about 1.2 eV off. The work and the dipole are unchecked. About a fifth of the library was added after this comparison: most of its magnets, ordered alloys and semimetals, every crystal of over 24 atoms, and those with Pr, Nd or a noble gas.", "properties": {"valence offset": {"bar": "missed, with a mean error in a change of 0.92 eV, against a bar of 0.35 and 1.76 for predicting no change", "least_change_taken_as_resolved": "0.95 eV"}, "conduction offset": {"bar": "missed, with a mean error in a change of 0.70 eV, against a bar of 0.35 and 1.42 for predicting no change", "least_change_taken_as_resolved": "0.95 eV"}}}, "warnings": ["Nothing tests how far the two crystals would react in time, or whether this interface could be grown. Other faces, endings or oxygen contents can give very different values."], "substrate": {"formula": "RuSe2", "space_group": "Pa-3", "lattice_lengths_A": [5.957, 5.957, 5.957], "face": "(100)", "cells_in_the_ending": 1, "outer_planes_before_relaxing": "Se₂, Ru₂ at 0.7 Å, Se₂ at 1.4 Å, Se₂ at 3.0 Å", "on_the_relaxed_bare_face": "each element's outermost atom lies at a depth of 0.0 Å for Se and 0.8 Å for Ru", "hse06_gap_eV": 1.23, "r2scan_rvv10_gap_without_spin_orbit_coupling_eV": 0.47, "spin_orbit_coupling_included": true, "bare_ionisation_energy_eV": 5.94, "bare_electron_affinity_eV": 4.71}, "film": {"formula": "GeO2", "space_group": "P4_2/mnm", "lattice_lengths_A": [4.4, 4.4, 2.875], "face": "(110)", "cells_in_the_ending": 1, "outer_planes_before_relaxing": "O, Ge₂O₂ at 1.2 Å, O at 2.4 Å", "on_the_relaxed_bare_face": "each element's outermost atom lies at a depth of 0.0 Å for O and 1.0 Å for Ge", "note": "The lattice lengths are the unstrained crystal's, and the bare levels the strained film's.", "hse06_gap_eV": 3.75, "r2scan_rvv10_gap_without_spin_orbit_coupling_eV": 2.51, "spin_orbit_coupling_included": true, "bare_ionisation_energy_eV": 9.28, "bare_electron_affinity_eV": 5.53}, "fit": "2 cells of GeO₂(110) on 1 of RuSe₂(100), with [1-10] along [010], in 35.5 Å² and 120 atoms; the film is strained by +3.6% and −4.3% in the plane and −0.6% along its normal", "values": {"valence_offset_eV": -1.66, "conduction_offset_eV": 0.86, "work_of_separation_J_per_m2": 1.28, "shortest_distance_across_A": 2.36, "interface_dipole_eV": 1.68, "alignment": "straddling (type I), with the lower conduction edge in RuSe₂ and the higher valence edge in RuSe₂"}, "standard_errors": {}, "definitions": {"valence_offset_eV": "The film's valence edge less the substrate's.", "conduction_offset_eV": "The film's conduction edge less the substrate's.", "work_of_separation_J_per_m2": "The energy to part the interface into two relaxed slabs, with the film still strained.", "shortest_distance_across_A": "The shortest distance between an atom of the substrate and one of the film.", "interface_dipole_eV": "How far joining raises the film's levels against the substrate's, from where a common vacuum level puts them."}, "search": ["the learned potential PET-MAD, with D3's dispersion, relaxed 32 placings, and has a work of separation of 1.03 J/m² for this one", "RuSe₂ ends, before relaxing and in one cell of its face, in Se₂, Ru₂ at 0.7 Å, Se₂ at 1.4 Å, Se₂ at 3.0 Å", "GeO₂ ends, before relaxing and in one cell of its face, in O, Ge₂O₂ at 1.2 Å, O at 2.4 Å"], "other_endings": [], "bonding": "shortest distance across 2.36 Å (O–Ru, the film's atom first); contacts within 1.17 times their covalent radii and 0.7 Å of both atoms' shortest: O–Ru 5.6 per nm² at 2.36 Å, Ge–Se 5.6 per nm² at 2.66 Å", "structure": {"cell_A": [[5.957, 0.0, 0.0], [0.0, 5.957, 0.0], [0.0, 0.0, 56.0]], "symbols": "Se Se Ru Ru Se Se Se Se Ru Ru Se Se Se Se Ru Ru Se Se Se Se Ru Ru Se Se Se Se Ru Ru Se Se Se Se Ru Ru Se Se Se Se Ru Ru Se Se Se Se Ru Ru Se Se O Ge Ge O O O O Ge Ge O O O O Ge Ge O O O O Ge Ge O O O O Ge Ge O O O O Ge Ge O O O O Ge Ge O O O O Ge Ge O O O O Ge Ge O O O O Ge Ge O O O O Ge Ge O O O O Ge Ge O O O", "substrate_atoms": 48, "positions_from_the_learned_potential_A": [[3.71, 3.69, 7.32], [5.23, 0.7, 7.32], [5.89, 2.89, 8.14], [3.05, 5.87, 8.15], [2.26, 2.22, 8.65], [0.72, 5.19, 8.65], [3.7, 5.23, 10.29], [5.24, 2.26, 10.29], [0.0, 0.01, 10.98], [2.98, 2.98, 10.98], [2.25, 0.73, 11.7], [0.73, 3.71, 11.7], [3.69, 3.69, 13.25], [5.24, 0.71, 13.25], [0.0, 2.98, 13.97], [2.98, 0.0, 13.97], [2.26, 2.26, 14.68], [0.71, 5.24, 14.68], [3.69, 5.24, 16.23], [5.24, 2.26, 16.23], [0.0, 0.0, 16.95], [2.98, 2.98, 16.95], [2.26, 0.71, 17.66], [0.71, 3.69, 17.66], [3.69, 3.69, 19.21], [5.24, 0.71, 19.21], [0.0, 2.98, 19.93], [2.98, 0.0, 19.93], [2.26, 2.26, 20.64], [0.71, 5.24, 20.64], [3.69, 5.24, 22.19], [5.24, 2.26, 22.19], [0.0, 0.0, 22.9], [2.98, 2.98, 22.9], [2.26, 0.71, 23.62], [0.71, 3.69, 23.62], [3.7, 3.7, 25.17], [5.23, 0.72, 25.17], [0.02, 2.98, 25.9], [2.96, 5.96, 25.9], [2.29, 2.28, 26.61], [0.69, 5.26, 26.62], [3.65, 5.19, 28.15], [5.28, 2.22, 28.15], [5.86, 5.92, 28.79], [3.07, 2.94, 28.79], [2.1, 0.71, 29.49], [0.87, 3.69, 29.49], [1.49, 0.44, 48.68], [4.47, 0.44, 47.28], [1.49, 4.91, 47.64], [3.36, 4.91, 47.59], [5.58, 4.91, 47.58], [1.49, 0.44, 46.24], [4.47, 0.44, 45.51], [1.49, 0.44, 44.39], [4.47, 4.9, 44.27], [0.31, 4.9, 44.33], [2.66, 4.91, 44.33], [4.47, 0.44, 43.13], [1.49, 0.44, 42.46], [4.47, 0.44, 41.25], [1.49, 4.91, 41.25], [3.31, 4.9, 41.25], [5.62, 4.91, 41.25], [1.49, 0.44, 40.04], [4.46, 0.44, 39.37], [1.49, 0.44, 38.16], [4.46, 4.91, 38.16], [0.33, 4.9, 38.16], [2.65, 4.91, 38.16], [4.47, 0.44, 36.95], [1.49, 0.44, 36.28], [4.46, 0.44, 35.06], [1.49, 4.9, 35.12], [3.3, 4.9, 35.06], [5.63, 4.91, 35.06], [1.49, 0.44, 33.89], [4.44, 0.43, 33.18], [1.52, 0.43, 32.07], [4.46, 4.89, 31.92], [0.34, 4.92, 32.02], [2.63, 4.88, 31.96], [4.62, 0.39, 30.74], [1.49, 3.42, 48.68], [4.47, 3.42, 47.28], [1.49, 1.93, 47.64], [3.36, 1.93, 47.59], [5.58, 1.93, 47.58], [1.49, 3.42, 46.24], [4.47, 3.42, 45.51], [1.49, 3.42, 44.39], [4.47, 1.93, 44.27], [0.31, 1.93, 44.33], [2.66, 1.93, 44.33], [4.47, 3.42, 43.13], [1.49, 3.42, 42.46], [4.47, 3.42, 41.25], [1.49, 1.93, 41.25], [3.31, 1.92, 41.25], [5.62, 1.93, 41.25], [1.49, 3.42, 40.04], [4.46, 3.42, 39.37], [1.49, 3.42, 38.16], [4.46, 1.93, 38.16], [0.33, 1.92, 38.16], [2.65, 1.93, 38.16], [4.47, 3.42, 36.95], [1.49, 3.42, 36.28], [4.47, 3.42, 35.07], [1.49, 1.93, 35.11], [3.3, 1.93, 35.06], [5.63, 1.92, 35.06], [1.48, 3.42, 33.89], [4.5, 3.41, 33.18], [1.45, 3.41, 32.08], [4.47, 1.91, 31.92], [0.34, 1.91, 31.95], [2.64, 1.94, 32.02], [4.32, 3.37, 30.74]], "relaxed_positions_A": [[3.71, 3.69, 7.32], [5.23, 0.7, 7.32], [5.89, 2.89, 8.14], [3.05, 5.87, 8.15], [2.26, 2.22, 8.65], [0.72, 5.19, 8.65], [3.7, 5.23, 10.29], [5.24, 2.26, 10.29], [0.0, 0.01, 10.98], [2.98, 2.98, 10.98], [2.25, 0.73, 11.7], [0.73, 3.71, 11.7], [3.69, 3.69, 13.25], [5.24, 0.71, 13.25], [0.0, 2.98, 13.97], [2.98, 0.0, 13.97], [2.26, 2.26, 14.68], [0.71, 5.24, 14.68], [3.69, 5.24, 16.23], [5.24, 2.26, 16.23], [0.0, 0.0, 16.95], [2.98, 2.98, 16.95], [2.26, 0.71, 17.66], [0.71, 3.69, 17.66], [3.69, 3.69, 19.21], [5.24, 0.71, 19.21], [0.0, 2.98, 19.93], [2.98, 0.0, 19.93], [2.26, 2.26, 20.64], [0.71, 5.24, 20.64], [3.69, 5.24, 22.19], [5.24, 2.26, 22.19], [0.0, 0.0, 22.9], [2.98, 2.98, 22.9], [2.26, 0.71, 23.62], [0.71, 3.69, 23.62], [3.7, 3.69, 25.16], [5.24, 0.71, 25.16], [0.01, 2.97, 25.89], [2.96, 5.95, 25.89], [2.28, 2.27, 26.6], [0.69, 5.25, 26.6], [3.66, 5.18, 28.13], [5.27, 2.21, 28.13], [5.87, 5.92, 28.78], [3.07, 2.94, 28.78], [2.1, 0.72, 29.48], [0.88, 3.7, 29.48], [1.49, 0.44, 48.67], [4.47, 0.44, 47.27], [1.49, 4.91, 47.63], [3.36, 4.91, 47.58], [5.58, 4.91, 47.57], [1.49, 0.44, 46.23], [4.47, 0.44, 45.5], [1.49, 0.44, 44.38], [4.47, 4.91, 44.26], [0.32, 4.91, 44.32], [2.66, 4.91, 44.32], [4.47, 0.44, 43.12], [1.49, 0.44, 42.45], [4.47, 0.44, 41.24], [1.49, 4.91, 41.24], [3.31, 4.9, 41.24], [5.63, 4.91, 41.24], [1.49, 0.44, 40.03], [4.47, 0.44, 39.36], [1.49, 0.44, 38.15], [4.47, 4.91, 38.15], [0.33, 4.9, 38.15], [2.65, 4.91, 38.15], [4.47, 0.44, 36.94], [1.49, 0.44, 36.27], [4.46, 0.44, 35.04], [1.49, 4.91, 35.09], [3.3, 4.9, 35.06], [5.63, 4.91, 35.07], [1.5, 0.44, 33.88], [4.43, 0.44, 33.17], [1.51, 0.44, 32.06], [4.46, 4.88, 31.9], [0.33, 4.92, 32.03], [2.63, 4.89, 31.95], [4.61, 0.39, 30.73], [1.49, 3.42, 48.67], [4.47, 3.42, 47.27], [1.49, 1.93, 47.63], [3.36, 1.93, 47.58], [5.58, 1.93, 47.57], [1.49, 3.42, 46.23], [4.47, 3.42, 45.5], [1.49, 3.42, 44.38], [4.47, 1.93, 44.26], [0.32, 1.93, 44.32], [2.66, 1.93, 44.32], [4.47, 3.42, 43.12], [1.49, 3.42, 42.45], [4.47, 3.42, 41.24], [1.49, 1.93, 41.24], [3.31, 1.93, 41.24], [5.63, 1.94, 41.24], [1.49, 3.42, 40.03], [4.47, 3.42, 39.36], [1.49, 3.42, 38.15], [4.47, 1.93, 38.15], [0.33, 1.93, 38.15], [2.65, 1.94, 38.15], [4.47, 3.42, 36.94], [1.49, 3.42, 36.27], [4.47, 3.42, 35.04], [1.49, 1.93, 35.09], [3.3, 1.94, 35.07], [5.63, 1.92, 35.06], [1.48, 3.42, 33.88], [4.51, 3.41, 33.17], [1.46, 3.42, 32.06], [4.47, 1.9, 31.9], [0.34, 1.92, 31.96], [2.64, 1.95, 32.03], [4.33, 3.37, 30.73]], "largest_force_eV_per_A": 0.143}, "run_times": ["structure search with the learned potential PET-MAD and D3 (120 atoms): 461 s on 16 vCPUs (AMD EPYC).", "r²SCAN+rVV10 potentials and edges of a bulk crystal in our DFT code, 2 runs (6 to 12 atoms): 4 to 6 s each on 16 vCPUs (AMD EPYC).", "HSE06 band edges of a bulk crystal in our DFT code, 2 runs (6 to 12 atoms): 5 to 13 s each on 16 vCPUs (AMD EPYC).", "r²SCAN+rVV10 relaxation of a slab in our DFT code, 3 runs (48 to 120 atoms): 61 to 955 s each on 16 vCPUs (AMD EPYC).", "r²SCAN+rVV10 single point of a slab in our DFT code, 3 runs (48 to 120 atoms): 28 to 167 s each on 16 vCPUs (AMD EPYC)."]}